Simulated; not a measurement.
{"series": "Adsorption of GaMe3 on monoclinic ZrO₂(-111)", "what_changes": "how the surface is ended", "about": "These values are gathered from the members' own records, and the series may have further members that aren't given here. A pair of members is compared in the methods that have both. The methods disagree on it if two put it in opposite orders, each by more than any stated margin, and it's otherwise too close to tell if one is within that margin. Signs are counted likewise. A percentage is null where the mean size is within the margin. Agreement between methods doesn't show that they're right.", "quantities": [{"quantity": "adsorption energy, in eV", "methods_and_checks": ["Plane-wave PAW DFT, with one adsorbate in a periodic slab's cell. A learned potential proposed the poses, r²SCAN+rVV10 relaxed the best, and the other functionals took its lowest structure, which they relaxed again on metals and left as it was elsewhere, so another form may be lower in them. Each value is for the lowest structure found in which the adsorbate stays whole, counted from the clean slab and the free adsorbate, and is negative for binding. A member that reacted in every start, or in effect in its lowest structure, is missing. Reactions weren't searched for and no barrier was calculated, so a member with no remark on a lower product may be only metastable too. Members can also differ in their cell, as each one's coverage shows, and unlike surfaces in their slab's thickness and in how fully they're ended."], "members": [{"member": "bare monoclinic ZrO₂(-111)", "note": "0.8 per nm²; Ga bonded to the surface's O at 2.01 Å; its class is unchecked against measurements", "r²SCAN+rVV10": -1.57, "rev-vdW-DF2": -1.18, "RPBE-D3": -1.09, "HSE06-D3": -1.72, "ωB97M-V": -1.58}, {"member": "fluorinated monoclinic ZrO₂(-111), with 18.0 F per nm²", "note": "0.8 per nm²; C bonded to the surface's Zr at 2.63 Å, with 3 Zr–O and 4 Zr–F bonds of the slab opened; counted from a metastable form of the clean slab; its class is unchecked against measurements", "r²SCAN+rVV10": -0.74, "rev-vdW-DF2": -0.65, "RPBE-D3": -0.9, "HSE06-D3": -0.81, "ωB97M-V": -0.71}, {"member": "hydroxylated monoclinic ZrO₂(-111), with 4.5 bridging OH per nm²", "note": "0.8 per nm²; Ga bonded to the surface's O at 2.04 Å, with 1 Zr–O bond of the slab opened; its class is unchecked against measurements", "r²SCAN+rVV10": -1.37, "rev-vdW-DF2": -1.05, "RPBE-D3": -1.1, "HSE06-D3": -1.5, "ωB97M-V": -1.37}, {"member": "hydroxylated monoclinic ZrO₂(-111), with 2.3 terminal OH, 2.3 bridging OH and 2.3 H₂O per nm²", "note": "0.8 per nm²; Ga bonded to the surface's O at 2.05 Å, with 1 O–H bond of the slab opened; its class is unchecked against measurements", "r²SCAN+rVV10": -1.13, "rev-vdW-DF2": -0.82, "RPBE-D3": -0.81, "HSE06-D3": -1.15, "ωB97M-V": -1.1}], "agreement": {"margin": 0.05, "all methods": {"on_each_member's_sign": {"agree": 4, "disagree": 0}, "on_each_pair's_order": {"agree": 4, "disagree": 1, "too_close_to_tell": 1}}, "rev-vdW-DF2 against r²SCAN+rVV10": {"on_each_member's_sign": {"agree": 4, "disagree": 0}, "on_each_pair's_order": {"agree": 6, "disagree": 0}, "mean_difference": 0.278, "mean_absolute_difference_as_percent_of_the_mean_size": 23.1, "mean_absolute_difference_in_changes_between_members_as_percent_of_their_mean_size": 33.3}, "RPBE-D3 against r²SCAN+rVV10": {"on_each_member's_sign": {"agree": 4, "disagree": 0}, "on_each_pair's_order": {"agree": 4, "disagree": 1, "too_close_to_tell": 1}, "mean_difference": 0.227, "mean_absolute_difference_as_percent_of_the_mean_size": 25.6, "mean_absolute_difference_in_changes_between_members_as_percent_of_their_mean_size": 72.2}, "HSE06-D3 against r²SCAN+rVV10": {"on_each_member's_sign": {"agree": 4, "disagree": 0}, "on_each_pair's_order": {"agree": 6, "disagree": 0}, "mean_difference": -0.0925, "mean_absolute_difference_as_percent_of_the_mean_size": 7.7, "mean_absolute_difference_in_changes_between_members_as_percent_of_their_mean_size": 16.5}, "ωB97M-V against r²SCAN+rVV10": {"on_each_member's_sign": {"agree": 4, "disagree": 0}, "on_each_pair's_order": {"agree": 6, "disagree": 0}, "mean_difference": 0.0125, "mean_absolute_difference_as_percent_of_the_mean_size": 1.5, "mean_absolute_difference_in_changes_between_members_as_percent_of_their_mean_size": 5.5}}}]}